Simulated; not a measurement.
{"series": "Local modes of v_O–H_i in bixbyite Y₂O₃, by charge", "what_changes": "the charge", "about": "These values are gathered from the members' own records, and the series may have further members that aren't given here. A pair of members is compared in the methods that have both. The methods disagree on it if two put it in opposite orders, each by more than any stated margin, and it's otherwise too close to tell if one is within that margin. Signs are counted likewise. A percentage is null where the mean size is within the margin. Agreement between methods doesn't show that they're right.", "quantities": [{"quantity": "the harmonic wavenumber of the highest local vibrational mode of the defect's light atoms and their neighbours, in cm⁻¹", "methods_and_checks": ["Plane-wave PAW DFT in VASP, by finite displacements, in cells of 64 to 224 sites. Each method relaxes the defect itself, on one fixed lattice. A mode counts as local only outside the host's phonon bands, so a defect with none may still vibrate faster than one whose mode lies in a gap between them. Another method's value is for the mode that is highest in r²SCAN, though it may not be that method's own highest. It's r²SCAN's value times their ratio, which may be from a smaller cell or fewer k-points. A small v is a vacancy. For modes of H, r²SCAN passed a check against 43 measured lines, mostly stretches, in Si, Ge, III–V and II–VI compounds and oxides. Taking the anharmonic fundamental where one is given, it was 3.3% off on average and 12% at worst, and its changes between defects in one host were 15% off, with the right sign in all 61 that were over 3%. Ten of those stretches have only a harmonic value, which was 5% too high on average. With the same anharmonic shifts, HSE06 was about 4% off (mostly too high), PBEsol 6% (mostly too low) and RPBE 3%."], "members": [{"member": "-1", "note": "In r²SCAN it lies 84% above the host's phonon bands. The light atom with the largest share is H (98%), which is nearest to Y at 2.28 Å and Y at 2.30 Å.", "r²SCAN": 1137.0, "HSE06": 1134.0, "PBEsol": 1087.0, "RPBE": 1113.0}, {"member": "+1", "note": "In r²SCAN it lies 76% above the host's phonon bands. The light atom with the largest share is H (98%), which is nearest to Y at 2.34 Å and Y at 2.37 Å. The H is substitutional.", "r²SCAN": 1093.0, "HSE06": 1082.0, "PBEsol": 1038.0, "RPBE": 1087.0}], "agreement": {"margin": 10.0, "all methods": {"on_each_member's_sign": {"agree": 2, "disagree": 0}, "on_each_pair's_order": {"agree": 1, "disagree": 0}}, "HSE06 against r²SCAN": {"on_each_member's_sign": {"agree": 2, "disagree": 0}, "on_each_pair's_order": {"agree": 1, "disagree": 0}, "mean_difference": -7.0, "mean_absolute_difference_as_percent_of_the_mean_size": 0.6, "mean_absolute_difference_in_changes_between_members_as_percent_of_their_mean_size": 18.2}, "PBEsol against r²SCAN": {"on_each_member's_sign": {"agree": 2, "disagree": 0}, "on_each_pair's_order": {"agree": 1, "disagree": 0}, "mean_difference": -52.5, "mean_absolute_difference_as_percent_of_the_mean_size": 4.7, "mean_absolute_difference_in_changes_between_members_as_percent_of_their_mean_size": 11.4}, "RPBE against r²SCAN": {"on_each_member's_sign": {"agree": 2, "disagree": 0}, "on_each_pair's_order": {"agree": 1, "disagree": 0}, "mean_difference": -15.0, "mean_absolute_difference_as_percent_of_the_mean_size": 1.3, "mean_absolute_difference_in_changes_between_members_as_percent_of_their_mean_size": 40.9}}}]}